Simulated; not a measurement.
{"series": "Adsorption of the compounds MMe3 on fluorinated monoclinic HfO₂(-111), with 18.3 F per nm², beyond DFT", "what_changes": "the central atom M", "about": "These values are gathered from the members' own records, and the series may have further members that aren't given here. A pair of members is compared in the methods that have both. The methods disagree on it if two put it in opposite orders, each by more than any stated margin, and it's otherwise too close to tell if one is within that margin. Signs are counted likewise. A percentage is null where the mean size is within the margin. Agreement between methods doesn't show that they're right.", "quantities": [{"quantity": "adsorption energy, in eV", "methods_and_checks": ["Plane-wave PAW DFT, with one adsorbate in a periodic slab's cell. A learned potential proposed the poses, r²SCAN+rVV10 relaxed the best, and the other functionals took its lowest structure, which they relaxed again on metals and left as it was elsewhere, so another form may be lower in them. Each value is for the lowest structure found in which the adsorbate stays whole, counted from the clean slab and the free adsorbate, and is negative for binding. A member that reacted in every start, or in effect in its lowest structure, is missing. Reactions weren't searched for and no barrier was calculated, so a member with no remark on a lower product may be only metastable too. Members can also differ in their cell, as each one's coverage shows, and unlike surfaces in their slab's thickness and in how fully they're ended. The methods beyond DFT are single points on r²SCAN+rVV10's structures. The RPA takes the whole slab and PBEsol's orbitals, and rSE adds renormalised single excitations. A CCSD(T)-corrected value is RPA+rSE's on the slab, or failing that r²SCAN+rVV10's, plus CCSD(T)'s difference from it on a capped cluster."], "members": [{"member": "AlMe3", "note": "0.8 per nm²; C bonded to the surface's Hf at 2.31 Å, with 1 Al–C bond much stretched, with 3 Hf–F bonds of the slab opened; counted from a metastable form of the clean slab; counted from the monomer, though its vapour can be largely dimers; the search also met a lower product of a reaction, at -1.73 eV in r²SCAN+rVV10; in r²SCAN+rVV10 its class is unchecked against measurements; its own record has a doubt; in RPA+rSE its class is unchecked against measurements", "RPA+rSE": -0.85, "RPA": -0.84, "r²SCAN+rVV10": -0.94, "rev-vdW-DF2": -0.63, "RPBE-D3": -0.4, "HSE06-D3": -1.03, "ωB97M-V": -0.98}, {"member": "GaMe3", "note": "0.8 per nm²; C bonded to the surface's Hf at 2.56 Å, with 3 Hf–O and 4 Hf–F bonds of the slab opened; counted from a metastable form of the clean slab; in r²SCAN+rVV10 its class is unchecked against measurements; in RPA+rSE its class is unchecked against measurements", "RPA+rSE": -0.68, "RPA": -0.72, "r²SCAN+rVV10": -0.83, "rev-vdW-DF2": -0.76, "HSE06-D3": -0.97, "ωB97M-V": -0.87}, {"member": "InMe3", "note": "0.8 per nm²; C bonded to the surface's Hf at 2.29 Å, with 1 In–C bond much stretched, with 3 Hf–F bonds of the slab opened; counted from a metastable form of the clean slab; the search also met a lower product of a reaction, at -1.41 eV in r²SCAN+rVV10; in r²SCAN+rVV10 its class is unchecked against measurements; its own record has a doubt; in RPA+rSE its class is unchecked against measurements", "RPA+rSE": -0.93, "RPA": -0.86, "rev-vdW-DF2": -0.69, "RPBE-D3": -0.44, "HSE06-D3": -1.05, "ωB97M-V": -0.99}]}]}